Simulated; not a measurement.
{"formula": "Sr5Mg2Sb5F", "space_group": "Cmcm", "property": "Bader charges", "method": {"name": "r²SCAN+rVV10, with Bader's analysis of the density", "program": "our DFT code", "known_error": "In our tests on over 100 crystals, our DFT code's and VASP's mean charges of an element differed by 0.01 e in the median, and by about 0.3 e at most, in perchlorates, where our DFT code's match a calculation with all the electrons."}, "notes": ["Sites are numbered by element in the order of the structure's list, and are given only where an element's atoms differ by 0.05 e or more.", "A Bader charge is not an oxidation state: in a salt it's usually smaller, and in an alloy it also counts how the atoms share the space.", "Our own script averages the atoms' charges, and gives any maximum of the density on a bond between two like atoms of a non-metal or metalloid to those atoms.", "Electrons between the atoms, as in an electride, count as an atom's unless the density has a maximum there.", "The values leave out spin–orbit coupling."], "caution": "The crystal's structure or ground state is in some doubt; see the notes after the results.", "values": {"mean_charges_e": {"Sr": 1.44, "Mg": 1.51, "Sb": -1.86, "F": -0.9}, "charges_of_unlike_sites_e": {"Sr1": 1.39, "Sr2": 1.37, "Sr3": 1.53, "Sr4": 1.45, "Sb1": -2.14, "Sb2": -2.15, "Sb3": -1.43}, "mean_basin_volumes_Å3": {"Sr": 20.4, "Mg": 8.0, "Sb": 51.3, "F": 16.9}}, "structure": {"cell": {"a": 4.774, "b": 22.218, "c": 14.769}, "sites": [["Sr", "4a", 0, 0, 0], ["Sr", "4c", 0, 0.0968, 0.25], ["Sr", "4c", 0, 0.8997, 0.25], ["Sr", "8f", 0, 0.2724, 0.1218], ["Mg", "8f", 0, 0.3672, 0.5841], ["Sb", "4c", 0, 0.7049, 0.25], ["Sb", "8f", 0, 0.1499, 0.516], ["Sb", "8f", 0, 0.4935, 0.6545], ["F", "4c", 0, 0.3451, 0.25]], "relaxed_in": "r²SCAN+rVV10", "starting_structure": "a guess, made by putting other elements into another crystal's structure, and relaxing or resizing it with learned potentials"}, "ground_state": {"method": "r²SCAN+rVV10", "program": "our DFT code", "energy_above_hull_meV_per_atom": 0, "magnetic_order": "none"}, "notes_on_the_results": {"notes": ["The remaining notes are on the crystal's structure and ground state.", "The ground state's bands, in r²SCAN+rVV10, touch or overlap only slightly, and that functional can close a real gap."]}, "run_times": {"this_property": ["Our DFT code, r²SCAN+rVV10 single point with Bader charges (26 atoms, 144 k-points): 58 s on 16 vCPUs (AMD EPYC)."]}}